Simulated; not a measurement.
{"series": "Ordered monolayers: R–COOH → RCOO* + ½ H₂; bare Ag(111); 2.32 molecules per nm²", "what_changes": "the tail", "about": "These values are gathered from the members' own records, and the series may have further members that aren't given here. A pair of members is compared in the methods that have both. The methods disagree on it if two put it in opposite orders, each by more than any stated margin, and it's otherwise too close to tell if one is within that margin. Signs are counted likewise. A percentage is null where the mean size is within the margin. Agreement between methods doesn't show that they're right.", "quantities": [{"quantity": "the energy of the equation, per molecule, in eV", "methods_and_checks": ["Plane-wave PAW DFT in VASP 6.6.1, at 0 K with no vibrations. rev-vdW-DF2 relaxed the structures, and r²SCAN+rVV10, optB88-vdW and BEEF-vdW are single points on those. These calculations missed our marks against measured monolayers, as their changes of work function are off by 69 to 87%, mostly too negative, and their energies are unchecked. A second, harder search of 55 random layers found a packing over 0.1 eV lower for 3 of them, by up to 0.3 eV (16%). It moved their changes of work function, which depend strongly on the packing, by about 0.14 eV (12%) on average, and by up to 1.6 eV."], "members": [{"member": "R = 1H,1H,2H,2H-perfluorohexyl", "rev-vdW-DF2": -0.62, "r²SCAN+rVV10": -1.0, "optB88-vdW": -1.02, "BEEF-vdW": -0.46}, {"member": "R = 1H,1H,2H,2H-perfluorodecyl", "rev-vdW-DF2": -0.81, "r²SCAN+rVV10": -1.27, "optB88-vdW": -1.42, "BEEF-vdW": -0.67}], "agreement": {"margin": 0.1, "all methods": {"on_each_member's_sign": {"agree": 2, "disagree": 0}, "on_each_pair's_order": {"agree": 1, "disagree": 0}}, "r²SCAN+rVV10 against rev-vdW-DF2": {"on_each_member's_sign": {"agree": 2, "disagree": 0}, "on_each_pair's_order": {"agree": 1, "disagree": 0}, "mean_difference": -0.42, "mean_absolute_difference_as_percent_of_the_mean_size": 58.7, "mean_absolute_difference_in_changes_between_members_as_percent_of_their_mean_size": 42.1}, "optB88-vdW against rev-vdW-DF2": {"on_each_member's_sign": {"agree": 2, "disagree": 0}, "on_each_pair's_order": {"agree": 1, "disagree": 0}, "mean_difference": -0.505, "mean_absolute_difference_as_percent_of_the_mean_size": 70.6, "mean_absolute_difference_in_changes_between_members_as_percent_of_their_mean_size": 110.5}, "BEEF-vdW against rev-vdW-DF2": {"on_each_member's_sign": {"agree": 2, "disagree": 0}, "on_each_pair's_order": {"agree": 1, "disagree": 0}, "mean_difference": 0.15, "mean_absolute_difference_as_percent_of_the_mean_size": 21.0, "mean_absolute_difference_in_changes_between_members_as_percent_of_their_mean_size": 10.5}}}, {"quantity": "the change of work function, in eV", "methods_and_checks": ["Plane-wave PAW DFT in VASP 6.6.1, at 0 K with no vibrations. rev-vdW-DF2 relaxed the structures, and r²SCAN+rVV10, optB88-vdW and BEEF-vdW are single points on those. These calculations missed our marks against measured monolayers, as their changes of work function are off by 69 to 87%, mostly too negative, and their energies are unchecked. A second, harder search of 55 random layers found a packing over 0.1 eV lower for 3 of them, by up to 0.3 eV (16%). It moved their changes of work function, which depend strongly on the packing, by about 0.14 eV (12%) on average, and by up to 1.6 eV."], "members": [{"member": "R = 1H,1H,2H,2H-perfluorohexyl", "rev-vdW-DF2": -0.44, "r²SCAN+rVV10": -0.42, "optB88-vdW": -0.43, "BEEF-vdW": -0.31}, {"member": "R = 1H,1H,2H,2H-perfluorodecyl", "rev-vdW-DF2": 0.6, "r²SCAN+rVV10": 0.62, "optB88-vdW": 0.61, "BEEF-vdW": 0.74}], "agreement": {"margin": 0.3, "all methods": {"on_each_member's_sign": {"agree": 2, "disagree": 0}, "on_each_pair's_order": {"agree": 1, "disagree": 0}}, "r²SCAN+rVV10 against rev-vdW-DF2": {"on_each_member's_sign": {"agree": 2, "disagree": 0}, "on_each_pair's_order": {"agree": 1, "disagree": 0}, "mean_difference": 0.02, "mean_absolute_difference_as_percent_of_the_mean_size": 3.8, "mean_absolute_difference_in_changes_between_members_as_percent_of_their_mean_size": 0.0}, "optB88-vdW against rev-vdW-DF2": {"on_each_member's_sign": {"agree": 2, "disagree": 0}, "on_each_pair's_order": {"agree": 1, "disagree": 0}, "mean_difference": 0.01, "mean_absolute_difference_as_percent_of_the_mean_size": 1.9, "mean_absolute_difference_in_changes_between_members_as_percent_of_their_mean_size": 0.0}, "BEEF-vdW against rev-vdW-DF2": {"on_each_member's_sign": {"agree": 2, "disagree": 0}, "on_each_pair's_order": {"agree": 1, "disagree": 0}, "mean_difference": 0.135, "mean_absolute_difference_as_percent_of_the_mean_size": 26.0, "mean_absolute_difference_in_changes_between_members_as_percent_of_their_mean_size": 1.0}}}]}